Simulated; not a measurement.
{"property": "nucleation of a metal on a surface: a small cluster, flat against heaped", "metal": "W", "atoms": 4, "substrate": "Ta(110)", "series": ["W clusters on Ta(110), by the number of atoms", "Clusters of 4 atoms on Ta(110), by the metal", "Clusters of 4 W atoms, by the substrate"], "slab": "The slab was cut from the bulk crystal, and its lowest 48 atoms are held. Its cell has 96 atoms.", "method": "Plane-wave PAW DFT, with a dipole correction, a 3×3 k-mesh and 0.15 eV of Gaussian smearing, from which the energies are extrapolated to none. r²SCAN+rVV10 (cutoff 450 eV) chose the structures. RPBE (420 eV) and PBEsol (420 eV) relaxed those again wherever they give a value, with no wider search. Each of these has its own lattice constant. In the DFT code each final energy had a search for lower electronic states with collinear spins, which doesn't try every magnetic order. There is no spin–orbit, zero-point or thermal term, and no vibrations were calculated. The free atom is in each method's lowest state, which needn't be the real atom's.", "search": "The learned potentials PET-MAD-S v1.6.0 and PET-OMat-S v1.0.0 (with D3) relaxed 216 random, grown and altered starts, and any that split or came within 4.3 Å of its periodic image was dropped. r²SCAN+rVV10 at 450 eV on a 2×2 k-mesh shifted off Γ began to relax 8 of their low structures, and went on with 3, of which 2 had the full settings. A potential also chose some of the relaxations' steps, but every structure here ends on DFT's own forces (at most 0.06 eV/Å, or 0.08 in the other relaxed methods).", "definitions": "A cluster is heaped if an atom sits on top of others, or stands over 1.2 Å above one and clearly further from the slab, so an upright one counts. Any other is called flat, and can be tilted, puckered or even three-dimensional. Either may be a saddle. One under which a bond of the slab has parted counts apart, as reacted. Reactions, alloying and defects weren't searched for. But for their difference, the energies are of the lower of flat and heaped, and a positive binding is a gain.", "known_errors": "This method missed our own marks against measurements. In r²SCAN+rVV10, dimers' binding on metals had a median error of 47% (0.09 eV; always guessing the measured median gives 34%), too strong in 6 of 14, with the right sign in 10 of 11 changes over 0.1 eV. Lone atoms' binding, nearly all on metals, had a median error of 26% (0.53 eV; always guessing the measured median gives 15%), too strong in 21 of 26, with the right sign in 48 of 62 changes over 0.1 eV. Whether the flat cluster of six is the lower gave the observed wetting in 50 of 59 pairs, and wrongly said 'wets' in 9 and 'does not wet' in 0, while guessing that metals alone are wetted gets 50. No nitride, silica or passivated face was among these. A search of twice the effort from another seed, on 25 random pairs of this sort, ended over 0.1 eV lower for 8 of 129 structures and as much higher for 1 (by at most 1.2 eV, or 11% of that one's binding against free atoms). It found 6 forms that the first hadn't, and missed 3. With a denser mesh (and a metal one layer thicker) or a wider sheet, the binding per atom of 12 clusters of four against free atoms moved by at most 0.09 eV (2%). Heaped less flat moved by at most 0.11 eV (10% of its mean size), but for one case whose new search missed the lowest heap, by 2.0 eV.", "energies_eV": {"heaped less flat, for the whole cluster (positive if flat is lower)": {"r²SCAN+rVV10": 2.28, "RPBE": 1.93, "PBEsol": 2.15}, "binding per atom, against lone adatoms": {"r²SCAN+rVV10": 0.64, "RPBE": 0.55, "PBEsol": 0.69}, "binding of the last atom, against a lone adatom": {"r²SCAN+rVV10": 1.13, "RPBE": 1.02, "PBEsol": 1.25}, "energy per atom over the bulk metal": {"r²SCAN+rVV10": 1.22, "RPBE": 1.02, "PBEsol": 1.21}, "binding per atom, against free atoms": {"r²SCAN+rVV10": 7.13, "RPBE": 6.63, "PBEsol": 7.93}, "binding against two clusters, of 2 and 2 atoms": {"r²SCAN+rVV10": 1.56, "RPBE": 1.32, "PBEsol": 1.64}}, "agreement_on_the_sign": {"heaped less flat, for the whole cluster (positive if flat is lower)": "all 3 methods agree", "binding per atom, against lone adatoms": "all 3 methods agree"}, "structures_in_r²SCAN+rVV10": {"surface_cell_ang": [[11.41, -8.07], [7.61, 10.76]], "flat": {"shape": "planar", "raised_atoms": 0, "distances_between_neighbours_ang": [2.53, 2.54, 2.54, 2.54, 2.91], "each_atom's_nearest_in_the_slab_ang": ["Ta 2.55, Ta 2.74", "Ta 2.59, Ta 2.60", "Ta 2.55, Ta 2.74", "Ta 2.59, Ta 2.60"], "heights_over_the_clean_slab's_highest_atom_but_H_ang": [1.98, 2.08, 1.98, 2.08], "largest_move_of_a_slab_atom_but_H_ang": 0.11, "bader_charge_e": -1.49, "atoms'_Hirshfeld_moments_muB": [0.0, 0.0, 0.0, 0.0], "moment_of_the_cell_muB": 0.0, "work_function_eV": 4.47, "binding_within_the_cluster_lifted_off_and_frozen_eV": 11.66, "binding_of_that_frozen_cluster_to_the_slab_eV": 16.85, "distance_to_its_periodic_image_ang": 9.8, "atoms_from_its_middle_ang": ["W -0.84 -1.19 -0.05", "W 1.69 -1.19 0.05", "W 0.84 1.19 -0.05", "W -1.69 1.19 0.05"], "nearest_slab_atoms_ang": ["Ta 0.00 0.00 -2.14", "Ta -2.86 0.03 -1.95", "Ta 2.86 -0.03 -1.95", "Ta -0.98 2.69 -1.95", "Ta 0.98 -2.69 -1.95", "Ta 1.93 2.73 -2.04", "Ta -1.93 -2.73 -2.04", "Ta -3.86 2.73 -1.99", "Ta 3.86 -2.73 -1.99"]}, "heaped": {"shape": "three-dimensional", "raised_atoms": 1, "distances_between_neighbours_ang": [2.36, 2.41, 2.41, 2.89, 2.89, 2.94], "each_atom's_nearest_in_the_slab_ang": ["Ta 2.52, Ta 2.72, Ta 2.80", "Ta 2.52, Ta 2.72, Ta 2.80", "Ta 2.65, Ta 2.65, Ta 2.87", "Ta 3.92"], "heights_over_the_clean_slab's_highest_atom_but_H_ang": [1.9, 1.9, 2.1, 3.67], "largest_move_of_a_slab_atom_but_H_ang": 0.14, "bader_charge_e": -1.06, "atoms'_Hirshfeld_moments_muB": [0.0, 0.0, 0.0, 0.0], "moment_of_the_cell_muB": 0.0, "work_function_eV": 4.5, "binding_within_the_cluster_lifted_off_and_frozen_eV": 11.11, "binding_of_that_frozen_cluster_to_the_slab_eV": 15.12, "distance_to_its_periodic_image_ang": 10.2, "atoms_from_its_middle_ang": ["W 0.20 1.66 -0.49", "W -1.50 -0.74 -0.49", "W 1.37 -0.97 -0.29", "W -0.07 0.05 1.27"], "nearest_slab_atoms_ang": ["Ta -0.84 0.59 -2.53", "Ta 2.06 0.62 -2.30", "Ta 0.10 -2.15 -2.30", "Ta 1.10 3.38 -2.39", "Ta -2.82 -2.16 -2.39", "Ta 3.03 -2.14 -2.33", "Ta -1.81 3.30 -2.31", "Ta -3.71 0.61 -2.32"]}}, "lone_adatom": {"binding_against_the_free_atom_eV": {"r²SCAN+rVV10": 6.49, "RPBE": 6.09, "PBEsol": 7.24}, "in_r²SCAN+rVV10": {"each_atom's_nearest_in_the_slab_ang": ["Ta 2.48, Ta 2.48, Ta 2.78, Ta 2.78"], "heights_over_the_clean_slab's_highest_atom_but_H_ang": [1.67], "largest_move_of_a_slab_atom_but_H_ang": 0.14, "bader_charge_e": -0.68, "atoms'_Hirshfeld_moments_muB": [0.0], "moment_of_the_cell_muB": 0.0, "work_function_eV": 4.76}}, "free_atom's_unpaired_electrons": {"r²SCAN+rVV10": 6.0, "RPBE": 6.0, "PBEsol": 6.0}, "bulk_metal_cohesive_energy_eV": {"r²SCAN+rVV10": 8.35, "RPBE": 7.65, "PBEsol": 9.14}, "clean_slab_in_r²SCAN+rVV10": {"work_function_eV": 4.99}, "other_runs": "Those of the lone adatom, the clean slab and the other references are in this pair's record of two atoms, and each smaller cluster's in its own.", "run_times": ["search for a cluster's structures on the learned potential PET-MAD-S v1.6.0 (100 atoms): 305 s on 8 vCPUs (Intel Xeon).", "search for a cluster's structures on the learned potential PET-OMat-S v1.0.0 (100 atoms): 240 s on 8 vCPUs (Intel Xeon).", "r²SCAN+rVV10 points of a first look at a cluster (first steps chosen on PET-MAD-S v1.6.0, corrected to them), in the DFT code, 6 runs (100 atoms): 512 to 642 s each on 32 vCPUs (AMD EPYC).", "r²SCAN+rVV10 points of a first look at a cluster (first steps chosen on PET-OMat-S v1.0.0, corrected to them), in the DFT code, 2 runs (100 atoms): 502 to 577 s each on 32 vCPUs (AMD EPYC).", "relaxation of a cluster on the slab, with no result as it ran out of memory, 4 runs: 944 to 1,204 s each on 16 vCPUs (AMD EPYC).", "r²SCAN+rVV10 points that relax a cluster (first steps chosen on PET-MAD-S v1.6.0, corrected to them), in the DFT code (100 atoms): 652 s on 8 vCPUs (AMD EPYC).", "r²SCAN+rVV10 points that relax a cluster (first steps chosen on PET-OMat-S v1.0.0, corrected to them), in the DFT code (100 atoms): 461 s on 8 vCPUs (AMD EPYC).", "r²SCAN+rVV10 points that relax a cluster, with the search for lower states (first steps chosen on PET-MAD-S v1.6.0, corrected to them), in the DFT code, 2 runs (100 atoms): 1,661 to 1,971 s each on 32 vCPUs (AMD EPYC, Intel Xeon).", "RPBE points that relax a cluster, with the search for lower states (first steps chosen on PET-MAD-S v1.6.0, corrected to them), in the DFT code, 2 runs (100 atoms): 604 to 695 s each on 32 vCPUs (AMD EPYC).", "PBEsol points that relax a cluster, with the search for lower states (first steps chosen on PET-MAD-S v1.6.0, corrected to them), in the DFT code, 2 runs (100 atoms): 413 to 591 s each on 32 vCPUs (AMD EPYC).", "r²SCAN+rVV10 single points of a cluster lifted off its slab, with the search for lower states, in the DFT code, 2 runs (4 atoms): 228 to 437 s each on 8 vCPUs (AMD EPYC)."]}